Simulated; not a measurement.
{"series": "Adsorption of the methylaluminium chlorides on amorphous Al₂O₃ with 7.2 F per nm², beyond DFT", "what_changes": "the number of Cl", "about": "These values are gathered from the members' own records, and the series may have further members that aren't given here. A pair of members is compared in the methods that have both. The methods disagree on it if two put it in opposite orders, each by more than any stated margin, and it's otherwise too close to tell if one is within that margin. Signs are counted likewise. A percentage is null where the mean size is within the margin. Agreement between methods doesn't show that they're right.", "quantities": [{"quantity": "adsorption energy, in eV", "methods_and_checks": ["Plane-wave PAW DFT, with one adsorbate in a periodic slab's cell. A learned potential proposed the poses, r²SCAN+rVV10 relaxed the best, and the other functionals took its lowest structure, which they relaxed again on metals and left as it was elsewhere, so another form may be lower in them. Each value is for the lowest structure found in which the adsorbate stays whole, counted from the clean slab and the free adsorbate, and is negative for binding. A member that reacted in every start, or in effect in its lowest structure, is missing. Reactions weren't searched for and no barrier was calculated, so a member with no remark on a lower product may be only metastable too. Members can also differ in their cell, as each one's coverage shows, and unlike surfaces in their slab's thickness and in how fully they're ended. The methods beyond DFT are single points on r²SCAN+rVV10's structures. The RPA takes the whole slab and PBEsol's orbitals, and rSE adds renormalised single excitations. A CCSD(T)-corrected value is RPA+rSE's on the slab, or failing that r²SCAN+rVV10's, plus CCSD(T)'s difference from it on a capped cluster."], "members": [{"member": "AlMe3", "note": "0.9 per nm²; Al bonded to the surface's F at 1.81 Å, with 1 Al–C bond much stretched, with 1 Al–O and 1 Al–F bonds of the slab opened; counted from a metastable form of the clean slab; counted from the monomer, though its vapour can be largely dimers; the search also met a lower product of a reaction, at -2.04 eV in r²SCAN+rVV10; in r²SCAN+rVV10 its class is unchecked against measurements; its own record has a doubt; in RPA+rSE its class is unchecked against measurements", "RPA+rSE": -1.33, "RPA": -1.22, "r²SCAN+rVV10": -1.47, "rev-vdW-DF2": -1.33, "RPBE-D3": -1.32, "HSE06-D3": -1.47, "ωB97M-V": -1.44}, {"member": "AlMe2Cl", "note": "0.9 per nm²; Al bonded to the surface's F at 1.84 Å, with 1 Al–F bond of the slab opened; counted from a metastable form of the clean slab; counted from the monomer, though its vapour can be largely dimers; in r²SCAN+rVV10 its class is unchecked against measurements; in RPA+rSE its class is unchecked against measurements", "RPA+rSE": -1.85, "RPA": -1.74, "r²SCAN+rVV10": -1.97, "rev-vdW-DF2": -1.78, "RPBE-D3": -1.72, "HSE06-D3": -2.0, "ωB97M-V": -1.96}, {"member": "AlCl3", "note": "0.9 per nm²; Al bonded to the surface's O at 1.78 Å, with 1 Al–O and 1 Al–F bonds of the slab opened, reaching below the outermost atoms; counted from a metastable form of the clean slab; counted from the monomer, though its vapour can be largely dimers; in r²SCAN+rVV10 its class is unchecked against measurements; in RPA+rSE its class is unchecked against measurements", "RPA+rSE": -2.42, "RPA": -2.26, "r²SCAN+rVV10": -2.58, "rev-vdW-DF2": -2.26, "RPBE-D3": -2.06, "HSE06-D3": -2.56, "ωB97M-V": -2.57}], "agreement": {"margin": 0.05, "all methods": {"on_each_member's_sign": {"agree": 3, "disagree": 0}, "on_each_pair's_order": {"agree": 3, "disagree": 0}}, "RPA against RPA+rSE": {"on_each_member's_sign": {"agree": 3, "disagree": 0}, "on_each_pair's_order": {"agree": 3, "disagree": 0}, "mean_difference": 0.127, "mean_absolute_difference_as_percent_of_the_mean_size": 6.8, "mean_absolute_difference_in_changes_between_members_as_percent_of_their_mean_size": 4.6}, "r²SCAN+rVV10 against RPA+rSE": {"on_each_member's_sign": {"agree": 3, "disagree": 0}, "on_each_pair's_order": {"agree": 3, "disagree": 0}, "mean_difference": -0.14, "mean_absolute_difference_as_percent_of_the_mean_size": 7.5, "mean_absolute_difference_in_changes_between_members_as_percent_of_their_mean_size": 3.7}, "rev-vdW-DF2 against RPA+rSE": {"on_each_member's_sign": {"agree": 3, "disagree": 0}, "on_each_pair's_order": {"agree": 3, "disagree": 0}, "mean_difference": 0.0767, "mean_absolute_difference_as_percent_of_the_mean_size": 4.1, "mean_absolute_difference_in_changes_between_members_as_percent_of_their_mean_size": 14.7}, "RPBE-D3 against RPA+rSE": {"on_each_member's_sign": {"agree": 3, "disagree": 0}, "on_each_pair's_order": {"agree": 3, "disagree": 0}, "mean_difference": 0.167, "mean_absolute_difference_as_percent_of_the_mean_size": 8.9, "mean_absolute_difference_in_changes_between_members_as_percent_of_their_mean_size": 32.1}, "HSE06-D3 against RPA+rSE": {"on_each_member's_sign": {"agree": 3, "disagree": 0}, "on_each_pair's_order": {"agree": 3, "disagree": 0}, "mean_difference": -0.143, "mean_absolute_difference_as_percent_of_the_mean_size": 7.7, "mean_absolute_difference_in_changes_between_members_as_percent_of_their_mean_size": 0.9}, "ωB97M-V against RPA+rSE": {"on_each_member's_sign": {"agree": 3, "disagree": 0}, "on_each_pair's_order": {"agree": 3, "disagree": 0}, "mean_difference": -0.123, "mean_absolute_difference_as_percent_of_the_mean_size": 6.6, "mean_absolute_difference_in_changes_between_members_as_percent_of_their_mean_size": 3.7}}}]}